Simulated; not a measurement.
{"reaction": "Rh(C2H4)2Cp + AlCl3 → Rh(C2H4)2Cl + AlCpCl2", "what": "Exchange of ligands in the gas: Cp on Rh changes places with Cl on the Al of AlCl3.", "abbreviations": {"Cp": "cyclopentadienyl, C5H5"}, "about": "One reaction of two uncharged molecules in the gas. The first is a precursor for atomic layer or chemical vapour deposition, a fragment of one or the product of its earlier exchanges, and the other a co-reactant, etchant, by-product or radical that it may meet. Such reactions run where doses overlap, and are only analogues of those on a surface. The reaction was listed by rule, so the same pair may react faster in another way, and its molecules may never have been made. Each is taken as a monomer, though some, such as BH3 and many of Al's, dimerise. Formulas show which atoms are joined, and no multiple bonds.", "method": {"program": "PySCF 2.15.1, in Gaussian basis sets with density fitting. Elements beyond Kr have scalar-relativistic core potentials, and lighter ones no relativity.", "search": "The learned potential OrbMol-v2 searched each molecule's shapes, conformers and spins. It sought the path from random guesses with the bonds half made, and by drawing the free molecules together, and followed each saddle down on both sides. Isomers of one complex are taken to interconvert freely.", "structures": "The lowest few forms of each molecule and the lowest path's saddles were relaxed in ωB97X-D3(BJ), in def2-TZVP with def2-SVP on C and H. So were that path's intermediates, and the reactants' complex and the deepest one where the potential binds them by over 34 kJ/mol, in one whole spin. That functional also gave the harmonic vibrations (by finite differences), the dipoles, the Mayer bond orders and the Hirshfeld charges, whose free atoms are spherical, spin-restricted Hartree–Fock ones.", "energies": "Single points on those structures in def2-TZVPD, with no counterpoise correction. ωB97M-V is the main method, and each molecule has the spin that is lowest in it. Open shells are unrestricted, and so is a singlet saddle, pair's complex or molecule with a partly filled d shell, where ωB97X-D3(BJ) finds that lower. Those states were tested for stability only in that functional, from which the others start. The d⁰ molecules of Cr, Ru and Os were tested too, unless a doubt says otherwise, but are taken as open shells only where all four functionals prefer that by 8 kJ/mol or more, since exact exchange favours it. Other singlet molecules are restricted and untested. r²SCAN has no exact exchange, and usually puts barriers too low. Spin–orbit coupling is left out, but for the levels of free O, OH and halogen atoms, which are from separate first-order PBE0 runs in our DFT code.", "thermal_terms": "Ideal gases at 1 bar, of rigid rotors with unscaled harmonic vibrations, each in one conformer. The entropy of modes under about 100 cm⁻¹ is damped by Grimme's formula. All the methods share these terms.", "rates": "Transition-state theory from the free reactants over each saddle, with Eckart's tunnelling. That is in series with their meeting, as hard spheres 5 Å across, and with the products' parting, by detailed balance with such a meeting (or for a single product, with its falling apart at kT/h). They're forward rates, in the limit of high pressure, with any complex in a steady state. An error of 10 kJ/mol changes one eightfold at 300 °C. The shared entropies' error can be tenfold too, and isn't in the spread."}, "known_errors": ["Against measurements on small molecules, ωB97M-V missed three of our five marks. Its reaction enthalpies are off by 7 kJ/mol on average (8%) in 27 cases with no transition metal, which passed, and by 20 (24%) in 14 with one, which missed. Its 16 rates of abstraction are off threefold on average, which passed. Its 12 other rates are off twentyfold, and their changes between like cases by 106%, which missed. The worst are its only two of transition metals: Ti(NMe2)4 with NH3 is ten million times too slow, for no known reason, and Fe(CO)4 with H2, which changes spin, 20,000 times too fast. Its 20 activation energies are off by 7 kJ/mol (42%), which missed. In that order CCSD(T), which lacks that Ti case, is off by 6%, 16%, elevenfold, eightfold and 21%. Four more cases have no calculated rate. Nearly all the rates are of silanes and germanes, and none is of Mo, W, Ru, Rh or Ir, nor of an exchange between centres, a silylation, an addition to an oxo or a transfer of O.", "In 47 random cases with a rate, most of them small, a separate search from other random starts gave one over ten times higher in 1 (2%), by 300,000 times, and over ten times lower in 2.", "DFT refines only the potential's lowest saddle for a stage, unless that fails. "], "molecules": {"Rh(C2H4)2Cp": {"spin": "singlet", "reacting_bonds": ["Rh–C 2.20 Å, order 0.46; summed over that group's 5 donor atoms, 1.83"], "charges_e": ["Rh +0.37"], "dipole_D": 0.59, "symmetry_number": 1}, "AlCl3": {"spin": "singlet", "reacting_bonds": ["Al–Cl 2.07 Å, order 1.27"], "charges_e": ["Al +0.54"], "dipole_D": 0.0, "symmetry_number": 6}, "Rh(C2H4)2Cl": {"spin": "singlet", "reacting_bonds": ["Rh–Cl 2.27 Å, order 0.83"], "charges_e": ["Rh +0.38"], "dipole_D": 4.75, "symmetry_number": 1}, "AlCpCl2": {"spin": "singlet", "reacting_bonds": ["Al–C 2.19 Å, order 0.47; summed over that group's 5 donor atoms, 2.18"], "charges_e": ["Al +0.46"], "dipole_D": 4.17, "symmetry_number": 1}}, "reaction_enthalpy_at_298_K_kJ_mol": {"ωB97M-V": 142.1, "PW6B95-D3(BJ)": 128.0, "PBE0-D3(BJ)": 132.1, "r²SCAN-D4": 137.5, "range": "14.1 kJ/mol, 10% of their mean size", "signs": "agree"}, "of_which_zero_point_kJ_mol": -1.4, "reaction_entropy_at_298_K_J_mol_K": 23.9, "ωB97M-V_reaction_free_energy_at_1_bar_kJ_mol": {"100 °C": 133.2, "200 °C": 130.9, "300 °C": 128.6, "400 °C": 126.3}, "paths": [{"whole_spin": "singlet", "tries": 104, "path": "The lowest found. A lower one may exist.", "stages": [{"saddle_between": "the reactants' complex and an intermediate with both the old and the new bonds, by descents on the potential, whose saddle is like this one", "imaginary_mode_cm-1": "42i", "enthalpy_over_the_free_reactants_at_298_K_kJ_mol": {"ωB97M-V": 5.3, "PW6B95-D3(BJ)": 0.0, "PBE0-D3(BJ)": -5.0, "r²SCAN-D4": -10.3, "range": "15.6 kJ/mol, of values near zero", "signs": "differ"}, "of_which_zero_point_kJ_mol": 1.3, "entropy_at_298_K_J_mol_K": -194.8, "parting": ["Rh–C 2.20 Å, order 0.44; summed over that group's 5 donor atoms, 1.19", "Al–Cl 2.17 Å, order 0.85"], "forming": ["Rh–Cl 2.61 Å, order 0.36", "Al–C 2.03 Å, order 0.69; summed over that group's 5 donor atoms, 0.79"], "charge_on_the_first_reactants_atoms_e": 0.33, "structure_Å": "Rh 0.00 0.00 0.00; C -1.03 -0.04 -1.81; H -2.11 0.14 -1.71; H -0.77 -0.92 -2.40; C -0.14 1.06 -1.76; H 0.85 1.00 -2.24; H -0.51 2.08 -1.63; C -1.38 1.45 0.86; H -1.76 2.14 0.10; H -0.89 1.92 1.72; C -1.90 0.16 0.97; H -2.71 -0.19 0.32; H -1.78 -0.40 1.90; C 0.32 -2.17 -0.22; H -0.57 -2.55 -0.72; C 0.58 -2.27 1.19; H -0.12 -2.61 1.95; C 1.93 -1.97 1.41; H 2.44 -2.01 2.37; C 2.55 -1.56 0.17; H 3.52 -2.02 -0.09; C 1.46 -1.60 -0.83; H 1.63 -1.52 -1.90; Al 3.32 0.31 0.35; Cl 1.74 1.43 1.31; Cl 3.68 1.05 -1.61; Cl 5.04 0.21 1.60"}, {"no_barrier": "On the potential the free products can fall together into an intermediate with both the old and the new bonds with no barrier. ωB97X-D3(BJ) single points at 20 places on that approach, from +6 to -179 kJ/mol over those molecules in their lowest spins, show none over 4 kJ/mol, though one between two of them wouldn't show, and that functional and basis tend to bind more than ωB97M-V does."}], "lowest_complexes_found": [{"what": "the reactants' complex", "enthalpy_over_the_free_reactants_at_298_K_kJ_mol": {"ωB97M-V": -114.5, "PW6B95-D3(BJ)": -119.9, "PBE0-D3(BJ)": -112.6, "r²SCAN-D4": -102.2, "range": "17.7 kJ/mol, 16% of their mean size", "signs": "agree"}, "entropy_at_298_K_J_mol_K": -196.2, "parting": ["Rh–C 2.19 Å, order 0.51; summed over that group's 5 donor atoms, 2.25", "Al–Cl 2.15 Å, order 1.05"], "forming": ["Rh–Cl 3.76 Å, order 0.03", "Al–C 2.92 Å, order 0.04"], "other_bonds_between_the_two": ["Rh–Al 2.57 Å, order 0.39"], "charge_on_the_first_reactants_atoms_e": 0.48}, {"what": "an intermediate with both the old and the new bonds", "enthalpy_over_the_free_reactants_at_298_K_kJ_mol": {"ωB97M-V": -22.0, "PW6B95-D3(BJ)": -27.1, "PBE0-D3(BJ)": -24.4, "r²SCAN-D4": -21.3, "range": "5.8 kJ/mol, 24% of their mean size", "signs": "agree"}, "entropy_at_298_K_J_mol_K": -181.6, "parting": ["Rh–C 2.39 Å, order 0.33; summed over that group's 5 donor atoms, 0.60", "Al–Cl 2.20 Å, order 0.75"], "forming": ["Rh–Cl 2.42 Å, order 0.48", "Al–C 2.03 Å, order 0.71; summed over that group's 5 donor atoms, 0.94"], "charge_on_the_first_reactants_atoms_e": 0.24}]}], "rates": {"°C": [100, 200, 300, 400], "log10_rate_constant_cm3_per_molecule_and_s": {"ωB97M-V": [-28.3, -24.0, -21.3, -19.3], "PW6B95-D3(BJ)": [-26.3, -22.5, -20.0, -18.2], "PBE0-D3(BJ)": [-26.9, -22.9, -20.3, -18.5], "r²SCAN-D4": [-27.6, -23.5, -20.8, -18.9], "range": [2.0, 1.5, 1.3, 1.1]}, "ωB97M-V_log10_chance_per_collision": [-18.7, -14.5, -11.7, -9.8], "ωB97M-V_limited_at_300_°C_by": "the products' parting, so this is only a ceiling, and the need to line up can make the real rate far lower", "ωB97M-V_tunnelling_factor_at_the_highest_saddle": [1.0, 1.0, 1.0, 1.0]}, "doubts": ["Some of these results are doubtful; see the notes after them."], "notes_on_the_results": {"doubts": ["DFT didn't confirm the potential's lowest saddle for a stage of the singlet path, so the one given is from its next, which was up to 39 kJ/mol higher."]}, "run_times": ["search over shapes, conformers and spins, with the learned potential OrbMol-v2, 4 runs (4 to 23 atoms): 13 to 139 s each on 4 vCPUs (AMD EPYC, Intel Xeon).", "ωB97X-D3(BJ) relaxations and vibrations, and single points in four functionals, in PySCF, 3 runs (13 to 23 atoms): 547 to 2,689 s each on 8 vCPUs (AMD EPYC, Intel Xeon).", "ωB97X-D3(BJ) relaxations and vibrations, and single points in four functionals, in PySCF (4 atoms): 68 s on 4 vCPUs (AMD EPYC).", "search for a reaction's path, with the learned potential OrbMol-v2 (27 atoms): 1,155 s on 16 vCPUs (AMD EPYC).", "ωB97X-D3(BJ) saddle search and vibrations, and single points in four functionals, in PySCF (27 atoms): 14,619 s on 16 vCPUs (AMD EPYC).", "ωB97X-D3(BJ) single points along a path, in PySCF (27 atoms): 2,016 s on 16 vCPUs (AMD EPYC).", "ωB97X-D3(BJ) relaxation of a complex, its vibrations, and single points in four functionals, in PySCF, 2 runs (27 atoms): 4,391 to 4,799 s each on 16 vCPUs (AMD EPYC)."]}